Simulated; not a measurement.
{"material": "amorphous Si₆₄Y₃₀Ti₆ oxide", "family": "silicate, aluminate and oxynitride glasses", "design": {"Al": 0, "Mg": 0, "Sr": 0, "La": 0, "Y": 30, "Sc": 0, "Ta": 0, "Ti": 6, "nitrogen": 0}, "nominal_atomic_percent": {"Si": 22.46, "Y": 10.53, "Ti": 2.1, "O": 64.91}, "method": "One small cell of this glass, which a learned potential quenched from the melt. r²SCAN in the DFT code relaxed the atoms without spin, in a cell whose volume the potential had set, and HSE06 was run on the result. A gap lies between a cell's highest filled and lowest empty levels at Γ, so tail and defect states count. The formation energy is from the elements' crystals and O₂ and N₂ molecules, with no correction. The quench is many orders of magnitude faster than any real melt's, and the glass has no hydrogen or pores, so a deposited film may be denser or lighter. This composition may crystallise or unmix when it is really melted.", "check_against_measurements": "None of these values has been checked against measurements.", "atoms_in_the_cell": {"O": 52, "Si": 18, "Ti": 2, "Y": 8}, "shows_crystalline_order": false, "formation_energy_ev_per_atom": -3.174, "r2scan_gap_ev": 3.014, "hse06_gap_ev": 4.343, "relaxation": {"converged": true, "steps": 5, "energy_change_ev": -0.123, "largest_force_left_ev_per_angstrom": 0.06}, "structure_from_the_learned_potential": {"cubic_cell_side_angstrom": 10.409, "positions_angstrom": {"O": [[7.85, 9.436, 9.631], [8.275, 6.99, 8.875], [9.076, 0.199, 6.97], [4.012, 6.972, 4.065], [4.715, 8.921, 2.731], [1.963, 6.681, 6.295], [0.116, 1.256, 2.943], [0.403, 3.528, 9.572], [9.855, 9.769, 4.695], [8.001, 2.554, 6.397], [7.949, 7.506, 1.018], [8.992, 1.965, 8.77], [9.242, 8.021, 6.633], [2.433, 3.299, 1.38], [3.784, 7.686, 8.24], [1.637, 1.113, 4.824], [0.91, 5.871, 9.025], [4.43, 7.723, 0.564], [0.823, 0.91, 9.913], [2.769, 6.662, 2.0], [8.103, 5.323, 2.302], [6.513, 8.173, 4.582], [9.841, 6.953, 3.494], [9.09, 4.679, 4.637], [5.075, 2.881, 0.652], [4.398, 2.343, 5.958], [1.524, 4.108, 7.191], [5.199, 9.632, 9.33], [6.778, 0.742, 7.936], [9.371, 4.669, 7.5], [5.76, 6.451, 2.234], [4.322, 9.308, 5.489], [9.339, 2.138, 0.886], [6.648, 5.295, 0.039], [5.566, 3.7, 8.081], [3.96, 4.987, 6.481], [3.981, 2.23, 3.007], [2.939, 1.041, 8.354], [7.237, 6.165, 6.57], [0.349, 4.699, 2.471], [6.688, 8.506, 7.451], [6.141, 0.274, 4.13], [1.08, 9.446, 6.772], [8.577, 10.215, 2.108], [1.548, 9.213, 3.383], [7.964, 2.246, 3.105], [3.675, 5.025, 9.908], [2.585, 9.277, 9.769], [6.203, 4.098, 5.486], [10.277, 8.239, 9.957], [2.035, 4.703, 4.659], [3.249, 0.964, 0.659]], "Si": [[7.055, 6.11, 1.352], [5.022, 3.697, 6.562], [4.324, 7.335, 2.287], [6.624, 9.701, 8.617], [8.965, 1.347, 2.26], [7.909, 7.376, 7.367], [3.752, 2.32, 1.396], [2.33, 5.102, 6.184], [8.196, 1.42, 7.503], [9.958, 9.476, 6.319], [9.465, 5.374, 3.193], [0.368, 4.547, 8.269], [4.079, 8.484, 9.632], [10.107, 2.074, 9.905], [2.404, 0.527, 9.759], [0.764, 0.071, 3.912], [5.356, 9.3, 4.186], [8.703, 8.088, 10.032]], "Ti": [[5.228, 4.262, 9.829], [8.112, 4.421, 6.129]], "Y": [[3.126, 0.551, 6.33], [4.935, 7.178, 6.089], [1.811, 5.231, 0.615], [8.273, 8.54, 3.289], [6.025, 2.339, 3.995], [1.795, 7.119, 3.938], [1.424, 7.86, 8.323], [1.68, 2.997, 3.429]]}}, "structure_relaxed_by_dft": {"cubic_cell_side_angstrom": 10.409, "positions_angstrom": {"O": [[7.856, 9.442, 9.634], [8.284, 6.999, 8.879], [9.069, 0.203, 6.963], [4.015, 6.957, 4.078], [4.681, 8.933, 2.744], [1.974, 6.685, 6.301], [0.127, 1.235, 2.947], [0.428, 3.501, 9.558], [9.849, 9.757, 4.694], [8.008, 2.558, 6.384], [7.964, 7.493, 1.019], [8.985, 1.969, 8.769], [9.255, 8.032, 6.641], [2.414, 3.308, 1.388], [3.772, 7.662, 8.268], [1.638, 1.112, 4.841], [0.899, 5.865, 9.036], [4.442, 7.721, 0.567], [0.819, 0.889, 9.907], [2.789, 6.642, 2.009], [8.077, 5.292, 2.296], [6.492, 8.213, 4.563], [9.824, 6.909, 3.505], [9.058, 4.642, 4.639], [5.057, 2.887, 0.664], [4.403, 2.369, 5.922], [1.535, 4.114, 7.195], [5.193, 9.635, 9.318], [6.767, 0.761, 7.941], [9.383, 4.655, 7.493], [5.769, 6.469, 2.259], [4.323, 9.315, 5.504], [9.354, 2.126, 0.881], [6.614, 5.295, 0.032], [5.596, 3.688, 8.058], [3.967, 4.996, 6.49], [3.955, 2.226, 2.997], [2.941, 1.072, 8.374], [7.263, 6.182, 6.548], [0.317, 4.659, 2.485], [6.703, 8.52, 7.458], [6.094, 0.321, 4.107], [1.076, 9.455, 6.795], [8.585, 10.194, 2.095], [1.571, 9.214, 3.413], [7.982, 2.24, 3.078], [3.688, 4.973, 9.899], [2.594, 9.278, 9.77], [6.219, 4.122, 5.481], [10.273, 8.272, 9.967], [2.039, 4.706, 4.668], [3.232, 0.97, 0.669]], "Si": [[7.043, 6.109, 1.34], [5.034, 3.711, 6.549], [4.332, 7.347, 2.302], [6.625, 9.712, 8.623], [8.983, 1.329, 2.248], [7.92, 7.396, 7.371], [3.726, 2.325, 1.393], [2.339, 5.109, 6.191], [8.185, 1.426, 7.501], [9.956, 9.483, 6.315], [9.437, 5.348, 3.188], [0.38, 4.536, 8.277], [4.086, 8.484, 9.641], [10.117, 2.057, 9.898], [2.402, 0.524, 9.763], [0.775, 0.063, 3.926], [5.334, 9.338, 4.183], [8.709, 8.094, 10.034]], "Ti": [[5.231, 4.23, 9.815], [8.11, 4.419, 6.142]], "Y": [[3.156, 0.586, 6.346], [4.934, 7.188, 6.048], [1.821, 5.222, 0.621], [8.269, 8.525, 3.283], [6.027, 2.367, 3.926], [1.791, 7.103, 3.939], [1.428, 7.867, 8.318], [1.672, 2.994, 3.449]]}}, "run_times": ["a learned potential's quench at 7 K/ps in LAMMPS, 4 melts to a run, 4 runs (399 to 402 atoms): 3,586 to 3,681 s each on 4 vCPUs (AMD EPYC).", "a learned potential's quench of 6 small cells in LAMMPS (80 atoms): 283 s on 4 vCPUs (AMD EPYC).", "r²SCAN relaxation, 6 runs (80 to 82 atoms): 28 to 58 s each on 16 vCPUs (AMD EPYC, Intel Xeon).", "r²SCAN single point, 6 runs (80 to 82 atoms): 9 to 13 s each on 16 vCPUs (AMD EPYC, Intel Xeon).", "HSE06 single point, 6 runs (80 to 82 atoms): 14 to 27 s each on 16 vCPUs (AMD EPYC, Intel Xeon)."]}